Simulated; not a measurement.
{"property": "local vibrational modes of a defect", "host": "rhombohedral LaAlO₃", "formula": "LaAlO3", "defect": "Hf on a site of Al paired with N on a site of O", "symbol": "Hf_Al–N_O", "charge": "0", "space_group_of_the_host": "R-3c", "series": ["Local modes of N on a site of O paired with another defect, in rhombohedral LaAlO₃", "Local modes of Hf_Al–N_O in rhombohedral LaAlO₃, by charge", "Local modes of Hf_Al–N_O(0) across hosts"], "method": "Every value is calculated by DFT, and not measured, in the plane-wave PAW program VASP 6.6.1, and is in the meta-GGA r²SCAN unless it's under another method's name. The cell has 80 sites, on the lattice of r²SCAN in our DFT code, with one mean-value k-point, a cutoff of 500 eV and the PAW files Al, Hf_sv_GW, La_GW, N_GW_new and O_GW_new. Each run began with a rough one in PBEsol. The form and spin that it starts from were the lowest at this charge in HSE06, in a search of many sites, shapes and spins in our DFT code, on an earlier build, in which this charge is stable for some Fermi levels. That leaves out states whose carrier spreads into the host's bands. Such a search misses a lower form in about 4% of cases. r²SCAN relaxed that start, and moved the light atom (N#1) by ±0.02 Å along three axes. The other force constants began as the perfect supercell's in r²SCAN, with guessed springs for new bonds. Those that a local mode needs were then calculated, by further moves along it, until at least 95% of it lay along calculated moves. That analysis is by our own code. To compare methods, the screened hybrid HSE06 and the GGAs PBEsol and RPBE were each set to relax the defect in that cell, and to move it there along the highest of those modes, up to three (only the highest of a degenerate set), allowing for a small change in their shape. All keep that one lattice. Each method's own would change its values. There is no dispersion term, spin–orbit coupling, temperature or zero-point expansion of the lattice.", "lab_check": "For modes of heavier atoms, r²SCAN passed a check against 45 measured lines in semiconductors, with none in an oxide. It found no mode for one. Its harmonic values of the rest were 2.0% off on average and 9% at worst, and its changes between defects in one host were 8% off, with the right sign in 269 of the 270 that were over 3%. HSE06 was about 2% off, and PBEsol and RPBE 3 to 4% too low. Over both H and heavier atoms, 45 isotope shifts were 4.6% off. Most of the measured lines were read in abstracts, reviews and tables, and no mode in a gap of the host's bands was among them.", "known_error": "In 95 defects in oxides, nitrides and other crystals with wide gaps, a cell of about twice this size changed local modes by 0.5% on average and 2.6% at most, but for one that relaxed otherwise. A 2×2×2 k-mesh changed those of about 120 defects by 0.2% on average and 3% at most. Harder PAW files at 950 eV changed 115 defects' modes by 0.5% on average and 7% at most. Moving every atom changed three defects' by at most 0.2%. A mode near a band's edge can count as local in one cell and not in another, and one can be missed if it's weakly localised, above all in a gap, or if it lies mostly on a displaced neighbour. Under 1,000 cm⁻¹ HSE06's values, which come from its forces, are now and then rough. ", "definitions": "A local mode here lies outside the perfect crystal's phonon bands (over 1% above their top, or in a gap and 2.5% clear of them), and has at least 30% of its kinetic energy on the light atoms and their neighbours. The defect's other atoms may have modes of their own, which are given apart, and only where they were calculated and lie over 2% above the bands. The point group is that of the atoms within about 3 Å of the defect, to 0.05 Å. Modes that it makes degenerate are given as one, at their mean, since the cell's shape and its k-points can split them, and can lower the point group too. Wavenumbers are harmonic unless they're called anharmonic, and are for each element's commonest isotope. Whether a mode shows in infrared absorption or Raman scattering isn't calculated. A light atom's force constants and own wavenumbers are with every other atom held, along its three principal axes, and aren't lines of a spectrum. Its quartiles are those of the wavenumbers among which its kinetic energy along that axis is shared once all atoms move. Inside the host's bands these are rough, since they rest mostly on the perfect crystal's force constants, and are no sharp lines. A small v is a vacancy.", "notes": ["As r²SCAN relaxed it, a distance about the light atoms changed by 0.31 Å, so this may not be the searched form."], "structure_in_r²SCAN": {"shape": "One Hf lies on a 6-fold site of Al, with 1 N at 1.97 Å and 5 O at 2.03 to 2.09 Å. One N lies 0.34 Å from a 6-fold site of O, with 1 Al at 1.86 Å, 1 Hf at 1.97 Å and 4 La at 2.52 to 2.88 Å. Those two atoms are 1.97 Å apart.", "point_group": "C1", "atoms_Å": {"N#1": "0.000 0.000 0.000", "Al#2": "-1.275 -0.617 1.204", "Hf#3": "1.423 0.943 -0.984", "La#4": "-1.286 -0.616 -2.076", "La#5": "1.412 -2.174 0.132", "La#6": "-1.275 2.503 0.127", "La#7": "1.410 0.926 2.339"}, "largest_force_left_eV/Å": 0.01}, "electrons_in_r²SCAN": {"net_spin_μB": 0, "least_gap_within_one_spin_at_the_k_point_eV": 4.21, "energies_of_other_net_spins_above_it_unrelaxed_eV": {"2 μB": 4.33}}, "top_of_the_host's_phonon_bands_in_r²SCAN": "767 cm⁻¹, from the force constants of a perfect cell of 160 sites. Those lack the long-range field of the longest longitudinal optical waves, which may lie higher, or in a gap. Without that field a gap among the optical bands can also close, and a mode in it then isn't listed.", "local_modes": [{"r²SCAN_wavenumber_cm⁻¹": 970, "degeneracy": 1, "lies": "27% above the host's phonon bands", "motion": "N#1 moves to and fro between Al#2 and Hf#3, lengthening one distance as it shortens the other: an asymmetric stretch.", "shares_of_its_kinetic_energy": {"N#1": 0.77, "Al#2": 0.04}, "moves_for_a_longest_of_1": {"N#1": "0.71 0.42 -0.56", "Al#2": "-0.11 -0.05 0.10"}, "changes_of_bonds_with_those_moves": {"N#1–Al#2": 1.15, "N#1–Hf#3": -1.02}, "direction_of_N#1's_move": "56° from the c axis", "isotopes_in_r²SCAN": [{"change": "¹⁵N in place of ¹⁴N at N#1", "wavenumber_cm⁻¹": 946, "shift_cm⁻¹": -24.3}], "by_method_cm⁻¹": {"r²SCAN": 970, "HSE06": 970, "PBEsol": 942, "RPBE": 957}, "methods'_range_as_%_of_their_mean": 2.9}], "modes_above_the_bands_on_the_defect's_other_atoms": [{"r²SCAN_wavenumber_cm⁻¹": 832, "atom_with_the_largest_share": "O (19%), 2.9 Å from the nearest light atom, with Al at 1.83 Å, Hf at 2.03 Å, La at 2.55 Å and La at 2.56 Å"}], "light_atoms_in_r²SCAN": [{"atom": "N#1", "neighbours_Å": {"Al#2": 1.859, "Hf#3": 1.97, "La#4": 2.518, "La#5": 2.596, "La#6": 2.812, "La#7": 2.884}, "principal_axes": [{"axis": "-0.71 -0.42 0.56", "force_constant_eV/Å²": 42.8, "own_wavenumber_cm⁻¹": 912, "quartiles_cm⁻¹": [970, 970, 970]}, {"axis": "-0.51 -0.24 -0.83", "force_constant_eV/Å²": 9.04, "own_wavenumber_cm⁻¹": 419, "quartiles_cm⁻¹": [310, 400, 470]}, {"axis": "-0.49 0.87 0.04", "force_constant_eV/Å²": 8.33, "own_wavenumber_cm⁻¹": 402, "quartiles_cm⁻¹": [260, 390, 470]}]}], "bonds_by_method_Å": {"N#1–Al#2": {"r²SCAN": 1.859, "HSE06": 1.861, "PBEsol": 1.865, "RPBE": 1.861}}, "host_crystal": {"primitive_cell_Å": ["-2.6844 1.5498 4.3704", "-2.6844 -1.5498 -4.3704", "0.0000 -3.0997 4.3704"], "supercell_matrices": {"80 sites": [[0, 0, 2], [2, 0, 0], [0, 2, 0]]}}, "run_times": ["r²SCAN relaxation, force constants and local modes, in VASP, in the small cell (80 atoms): 10,049 s on 16 vCPUs (Intel Xeon).", "HSE06 relaxation and displacements, in VASP, in the small cell (80 atoms): 3,595 s on 32 vCPUs (Intel Xeon).", "PBEsol relaxation and displacements, in VASP, in the small cell (80 atoms): 2,197 s on 16 vCPUs (AMD EPYC).", "RPBE relaxation and displacements, in VASP, in the small cell (80 atoms): 2,185 s on 16 vCPUs (AMD EPYC).", "r²SCAN single point at another spin, in VASP, in the small cell (80 atoms): 554 s on 16 vCPUs (AMD EPYC)."]}